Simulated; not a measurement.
{"material": "Fm-3m CaSe(100) on I4/mmm BaO₂(001)", "family": "junctions of semiconductors and insulators", "design": {"substrate": "BaO2", "film": "CaSe", "fit": 1}, "method": "One abrupt interface between two stoichiometric slabs in vacuum, at 0 K, with the film strained to the substrate. Indices are on the axes of each space group's standard setting. Each crystal was relaxed beforehand in r²SCAN+rVV10 in VASP. The learned potential PET-MAD ranked its faces and endings, and with D3 chose the arrangement, and but for magnetic metals and some other magnets set the film's thinning and inner displacements and each slab's far face, which DFT holds as they are. r²SCAN+rVV10 in our DFT code (PAW, 480 eV, dipole correction) relaxed up to 6 Å on each side of the interface, and the same atoms of each slab alone, for up to three pairs of endings. The values are those of the pair with the highest work of separation less the cost of its two cuts, which is the potential's less what the bare slabs gain in DFT. Band edges are those of the unstrained bulk crystals in HSE06, plus any spin–orbit shift from r²SCAN in VASP, lined up by the atoms' potentials in each slab's middle, and followed to the interface along any field there.", "check_against_measurements": {"summary": "The valence offsets were compared with published measurements on 103 pairs, whatever face was measured, and the conduction offsets on 40, many of them derived from measured gaps. They were 0.91 and 0.93 eV off (root mean square). Half of the valence offsets were within 0.38 eV, but 19 missed by over 1 eV, and the worst by 3.9 eV. Sorted afterwards, those with a face that is said to be made neutral by a partly filled plane, or with a warning of a field, did no better than predicting no change, and those with a gap of over 6 eV were about 1.2 eV off. The work and the dipole are unchecked. About a fifth of the library was added after this comparison: most of its magnets, ordered alloys and semimetals, every crystal of over 24 atoms, and those with Pr, Nd or a noble gas.", "properties": {"valence offset": {"bar": "missed, with a mean error in a change of 0.92 eV, against a bar of 0.35 and 1.76 for predicting no change", "least_change_taken_as_resolved": "0.95 eV"}, "conduction offset": {"bar": "missed, with a mean error in a change of 0.70 eV, against a bar of 0.35 and 1.42 for predicting no change", "least_change_taken_as_resolved": "0.95 eV"}}}, "known_limit": "Our DFT code often warns that a k-mesh, which is shifted off Γ, lacks the crystal's symmetry. For 107 bulk crystals with that warning, the HSE06 gaps were within 0.1 eV of VASP's. Its effect on the slabs is untested.", "warnings": ["Nothing tests how far the two crystals would react in time, or whether this interface could be grown. Other faces, endings or oxygen contents can give very different values."], "substrate": {"formula": "BaO2", "space_group": "I4/mmm", "lattice_lengths_A": [3.79, 3.79, 6.813], "face": "(001)", "cells_in_the_ending": 1, "outer_planes_before_relaxing": "O, Ba at 0.7 Å, O at 1.5 Å", "on_the_relaxed_bare_face": "each element's outermost atom lies at a depth of 0.0 Å for O and 0.8 Å for Ba", "hse06_gap_eV": 3.86, "r2scan_rvv10_gap_without_spin_orbit_coupling_eV": 2.68, "spin_orbit_coupling_included": true, "bare_ionisation_energy_eV": 5.54, "bare_electron_affinity_eV": 1.68}, "film": {"formula": "CaSe", "space_group": "Fm-3m", "lattice_lengths_A": [5.92, 5.92, 5.92], "face": "(100)", "cells_in_the_ending": 1, "outer_planes_before_relaxing": "CaSe, CaSe at 3.0 Å", "on_the_relaxed_bare_face": "each element's outermost atom lies at a depth of 0.0 Å for Se and 0.1 Å for Ca", "note": "The lattice lengths are the unstrained crystal's, and the bare levels the strained film's.", "hse06_gap_eV": 2.85, "r2scan_rvv10_gap_without_spin_orbit_coupling_eV": 2.46, "spin_orbit_coupling_included": true, "bare_ionisation_energy_eV": 5.06, "bare_electron_affinity_eV": 2.21}, "fit": "4 cells of CaSe(100) on 5 of BaO₂(001), with [01-1] along [120], in 71.8 Å² and 146 atoms; the film is strained by +1.2% and +1.2% in the plane and −0.2% along its normal", "values": {"valence_offset_eV": 1.09, "conduction_offset_eV": 0.08, "work_of_separation_J_per_m2": 0.42, "shortest_distance_across_A": 2.5, "interface_dipole_eV": 0.61, "alignment": "between types I and II, as the two conduction edges are nearly level"}, "standard_errors": {}, "definitions": {"valence_offset_eV": "The film's valence edge less the substrate's.", "conduction_offset_eV": "The film's conduction edge less the substrate's.", "work_of_separation_J_per_m2": "The energy to part the interface into two relaxed slabs, with the film still strained.", "shortest_distance_across_A": "The shortest distance between an atom of the substrate and one of the film.", "interface_dipole_eV": "How far joining raises the film's levels against the substrate's, from where a common vacuum level puts them."}, "search": ["the learned potential PET-MAD, with D3's dispersion, relaxed 32 placings, and has a work of separation of 0.43 J/m² for this one", "BaO₂ ends, before relaxing and in one cell of its face, in O, Ba at 0.7 Å, O at 1.5 Å", "CaSe ends, before relaxing and in one cell of its face, in CaSe, CaSe at 3.0 Å"], "other_endings": [], "bonding": "shortest distance across 2.50 Å (Ca–O, the film's atom first); contacts within 1.17 times their covalent radii and 0.7 Å of both atoms' shortest: Ca–O 2.8 per nm² at 2.50–2.56 Å, Se–Ba 2.8 per nm² at 3.49 Å, Ca–Ba 2.8 per nm² at 3.84–3.85 Å", "structure": {"cell_A": [[3.79, 7.581, 0.0], [-7.581, 3.79, 0.0], [0.0, 0.0, 53.76]], "symbols": "O Ba O O Ba O O Ba O O Ba O O Ba O O Ba O O Ba O O Ba O O Ba O O Ba O O Ba O O Ba O O Ba O O Ba O O Ba O O Ba O O Ba O O Ba O O Ba O O Ba O O Ba O O Ba O O Ba O O Ba O O Ba O O Ba O O Ba O O Ba O O Ba O O Ba O Ca Se Ca Se Ca Se Ca Se Ca Se Ca Se Ca Se Ca Se Ca Se Ca Se Ca Se Ca Se Ca Se Ca Se Ca Se Ca Se Ca Se Ca Se Ca Se Ca Se Ca Se Ca Se Ca Se Ca Se Ca Se Ca Se Ca Se Ca Se", "substrate_atoms": 90, "positions_from_the_learned_potential_A": [[-0.0, 7.57, 7.42], [-1.9, 5.67, 8.18], [-3.8, 3.78, 8.92], [-1.9, 5.69, 10.82], [-3.79, 3.78, 11.56], [-1.9, 5.69, 12.3], [-0.0, 7.58, 14.21], [-1.9, 5.69, 14.96], [-3.79, 3.79, 15.7], [-1.9, 5.69, 17.62], [-3.79, 3.79, 18.36], [-1.9, 5.69, 19.11], [-0.0, 7.58, 21.03], [-1.88, 5.67, 21.74], [-3.75, 3.82, 22.51], [-1.79, 5.68, 24.62], [-3.83, 3.86, 25.19], [-1.72, 5.69, 26.11], [-3.79, 3.78, 7.42], [-1.9, 9.46, 8.18], [-3.8, 7.57, 8.92], [-1.9, 9.48, 10.82], [-3.79, 7.57, 11.56], [-1.9, 9.48, 12.3], [-3.79, 3.79, 14.21], [-1.9, 9.48, 14.96], [-3.79, 7.58, 15.7], [-1.9, 9.48, 17.62], [-3.79, 7.58, 18.36], [-1.9, 9.48, 19.11], [-3.79, 3.79, 21.03], [-1.89, 9.49, 21.74], [-3.75, 7.55, 22.51], [-1.92, 9.6, 24.32], [-3.73, 7.61, 25.08], [-1.92, 9.55, 25.82], [-3.79, 7.57, 7.42], [-5.69, 5.67, 8.18], [3.78, 7.57, 8.92], [-5.69, 5.69, 10.82], [3.79, 7.57, 11.56], [-5.69, 5.69, 12.3], [-3.79, 7.58, 14.21], [-5.69, 5.69, 14.96], [-7.58, 3.79, 15.7], [-5.69, 5.69, 17.62], [0.0, 0.0, 18.36], [-5.69, 5.69, 19.11], [-3.79, 7.58, 21.03], [-5.69, 5.68, 21.76], [-0.04, 0.03, 22.51], [-5.68, 5.7, 24.39], [3.72, 7.55, 25.08], [-5.68, 5.69, 25.88], [-3.79, 11.36, 7.42], [1.89, 5.67, 8.18], [-0.01, 3.78, 8.92], [1.89, 5.69, 10.82], [-0.0, 3.78, 11.56], [1.9, 5.69, 12.3], [3.79, 7.58, 14.21], [1.9, 5.69, 14.96], [0.0, 3.79, 15.7], [1.9, 5.69, 17.62], [0.0, 3.79, 18.36], [1.9, 5.69, 19.11], [3.79, 7.58, 21.03], [1.89, 5.66, 21.74], [-0.03, 3.77, 22.51], [1.92, 5.58, 24.32], [0.04, 3.71, 25.2], [1.93, 5.62, 25.82], [-0.0, 3.78, 7.42], [-1.9, 1.88, 8.18], [-0.01, 7.57, 8.92], [-1.9, 1.9, 10.82], [-0.0, 7.57, 11.56], [-1.9, 1.9, 12.3], [-0.0, 3.79, 14.21], [-1.9, 1.9, 14.96], [0.0, 7.58, 15.7], [-1.9, 1.9, 17.62], [0.0, 7.58, 18.36], [-1.9, 1.9, 19.11], [-0.0, 3.79, 21.03], [-1.91, 1.9, 21.75], [-0.0, 7.58, 22.51], [-2.0, 1.91, 24.59], [0.0, 7.58, 25.17], [-2.03, 1.91, 26.09], [-0.96, 5.68, 46.23], [1.88, 6.63, 46.34], [1.88, 6.63, 43.39], [-0.97, 5.68, 43.35], [-0.96, 5.68, 40.42], [1.88, 6.63, 40.42], [1.88, 6.63, 37.47], [-0.96, 5.68, 37.47], [-0.96, 5.68, 34.51], [1.88, 6.63, 34.51], [1.85, 6.65, 31.54], [-0.97, 5.68, 31.54], [-1.09, 5.69, 28.49], [1.91, 6.68, 28.61], [-2.86, 1.89, 46.23], [-0.02, 2.84, 46.34], [-0.02, 2.84, 43.39], [-2.86, 1.89, 43.35], [-2.86, 1.89, 40.42], [-0.02, 2.84, 40.42], [-0.02, 2.84, 37.47], [-2.86, 1.89, 37.47], [-2.86, 1.89, 34.51], [-0.02, 2.84, 34.51], [-0.04, 2.86, 31.55], [-2.85, 1.9, 31.55], [-2.75, 1.89, 28.51], [0.03, 2.88, 28.62], [-4.76, 7.58, 46.23], [-1.91, 8.53, 46.34], [-1.91, 8.53, 43.39], [-4.76, 7.58, 43.35], [-4.75, 7.58, 40.42], [-1.91, 8.53, 40.42], [-1.91, 8.53, 37.47], [-4.75, 7.58, 37.47], [-4.75, 7.58, 34.51], [-1.91, 8.53, 34.51], [-1.89, 8.5, 31.54], [-4.76, 7.58, 31.61], [-4.8, 7.61, 28.78], [-1.95, 8.48, 28.62], [-6.65, 3.79, 46.23], [-3.81, 4.74, 46.34], [-3.81, 4.74, 43.39], [-6.65, 3.79, 43.35], [-6.65, 3.79, 40.42], [-3.81, 4.74, 40.42], [-3.81, 4.74, 37.47], [-6.65, 3.79, 37.47], [-6.65, 3.79, 34.51], [-3.81, 4.74, 34.51], [-3.79, 4.71, 31.54], [-6.65, 3.79, 31.62], [-6.61, 3.75, 28.79], [-3.86, 4.69, 28.62]], "relaxed_positions_A": [[-0.0, 7.57, 7.42], [-1.9, 5.67, 8.18], [-3.8, 3.78, 8.92], [-1.9, 5.69, 10.82], [-3.79, 3.78, 11.56], [-1.9, 5.69, 12.3], [0.0, 7.58, 14.21], [-1.9, 5.69, 14.96], [-3.79, 3.79, 15.7], [-1.9, 5.69, 17.62], [-3.79, 3.79, 18.36], [-1.9, 5.69, 19.11], [0.0, 7.58, 21.03], [-1.88, 5.68, 21.77], [-3.75, 3.82, 22.51], [-1.79, 5.68, 24.6], [-3.83, 3.86, 25.22], [-1.74, 5.68, 26.09], [-3.79, 3.78, 7.42], [-1.9, 9.46, 8.18], [-3.8, 7.57, 8.92], [-1.9, 9.48, 10.82], [-3.79, 7.57, 11.56], [-1.9, 9.48, 12.3], [-3.79, 3.79, 14.21], [-1.9, 9.48, 14.96], [-3.79, 7.58, 15.7], [-1.9, 9.48, 17.62], [-3.79, 7.58, 18.36], [-1.9, 9.48, 19.11], [-3.79, 3.79, 21.03], [-1.89, 9.49, 21.76], [-3.74, 7.55, 22.5], [-1.92, 9.6, 24.33], [-3.72, 7.61, 25.1], [-1.92, 9.53, 25.82], [-3.79, 7.57, 7.42], [-5.69, 5.67, 8.18], [3.78, 7.57, 8.92], [-5.69, 5.69, 10.82], [3.79, 7.57, 11.56], [-5.69, 5.69, 12.3], [-3.79, 7.58, 14.21], [-5.69, 5.69, 14.96], [-7.58, 3.79, 15.7], [-5.69, 5.69, 17.62], [0.0, 0.0, 18.36], [-5.69, 5.69, 19.11], [-3.79, 7.58, 21.03], [-5.68, 5.68, 21.78], [-0.05, 0.04, 22.5], [-5.68, 5.69, 24.4], [3.72, 7.55, 25.1], [-5.68, 5.69, 25.88], [-3.79, 11.36, 7.42], [1.89, 5.67, 8.18], [-0.01, 3.78, 8.92], [1.89, 5.69, 10.82], [-0.0, 3.78, 11.56], [1.9, 5.69, 12.3], [3.79, 7.58, 14.21], [1.9, 5.69, 14.96], [0.0, 3.79, 15.7], [1.9, 5.69, 17.62], [0.0, 3.79, 18.36], [1.9, 5.69, 19.11], [3.79, 7.58, 21.03], [1.89, 5.67, 21.76], [-0.04, 3.77, 22.51], [1.93, 5.57, 24.33], [0.04, 3.71, 25.22], [1.92, 5.63, 25.82], [-0.0, 3.78, 7.42], [-1.9, 1.88, 8.18], [-0.01, 7.57, 8.92], [-1.9, 1.9, 10.82], [-0.0, 7.57, 11.56], [-1.9, 1.9, 12.3], [0.0, 3.79, 14.21], [-1.9, 1.9, 14.96], [0.0, 7.58, 15.7], [-1.9, 1.9, 17.62], [0.0, 7.58, 18.36], [-1.9, 1.9, 19.11], [0.0, 3.79, 21.03], [-1.91, 1.9, 21.77], [-0.0, 7.58, 22.51], [-2.01, 1.9, 24.58], [0.0, 7.58, 25.18], [-2.03, 1.9, 26.07], [-0.97, 5.68, 46.23], [1.87, 6.63, 46.34], [1.87, 6.63, 43.39], [-0.97, 5.68, 43.34], [-0.97, 5.68, 40.42], [1.87, 6.63, 40.42], [1.87, 6.63, 37.46], [-0.97, 5.68, 37.46], [-0.97, 5.68, 34.51], [1.87, 6.63, 34.51], [1.84, 6.65, 31.55], [-0.98, 5.68, 31.53], [-1.09, 5.69, 28.51], [1.9, 6.67, 28.6], [-2.87, 1.89, 46.23], [-0.02, 2.84, 46.34], [-0.02, 2.84, 43.39], [-2.87, 1.89, 43.34], [-2.87, 1.89, 40.42], [-0.02, 2.84, 40.42], [-0.02, 2.84, 37.46], [-2.87, 1.89, 37.46], [-2.87, 1.89, 34.51], [-0.02, 2.84, 34.51], [-0.04, 2.86, 31.56], [-2.86, 1.89, 31.54], [-2.75, 1.89, 28.53], [0.02, 2.88, 28.61], [-4.76, 7.58, 46.23], [-1.92, 8.53, 46.34], [-1.92, 8.53, 43.39], [-4.76, 7.58, 43.34], [-4.76, 7.58, 40.42], [-1.92, 8.53, 40.42], [-1.92, 8.53, 37.46], [-4.76, 7.58, 37.46], [-4.76, 7.58, 34.51], [-1.92, 8.53, 34.51], [-1.89, 8.51, 31.55], [-4.76, 7.58, 31.61], [-4.81, 7.61, 28.79], [-1.95, 8.49, 28.6], [-6.66, 3.79, 46.23], [-3.81, 4.74, 46.34], [-3.81, 4.74, 43.39], [-6.66, 3.79, 43.34], [-6.66, 3.79, 40.42], [-3.81, 4.74, 40.42], [-3.81, 4.74, 37.46], [-6.66, 3.79, 37.46], [-6.66, 3.79, 34.51], [-3.81, 4.74, 34.51], [-3.79, 4.72, 31.56], [-6.66, 3.79, 31.61], [-6.61, 3.76, 28.8], [-3.86, 4.69, 28.61]], "largest_force_eV_per_A": 0.016}, "run_times": ["structure search with the learned potential PET-MAD and D3 (146 atoms): 153 s on 16 vCPUs (AMD EPYC).", "r²SCAN+rVV10 potentials and edges of a bulk crystal in our DFT code, 2 runs (2 to 3 atoms): 4 to 9 s each on 16 vCPUs (AMD EPYC, Intel Xeon).", "HSE06 band edges of a bulk crystal in our DFT code, 2 runs (2 to 3 atoms): 5 to 8 s each on 16 vCPUs (AMD EPYC).", "r²SCAN+rVV10 relaxation of a slab in our DFT code, 3 runs (56 to 146 atoms): 34 to 459 s each on 16 vCPUs (AMD EPYC, Intel Xeon).", "r²SCAN+rVV10 single point of a slab in our DFT code, 3 runs (56 to 146 atoms): 50 to 455 s each on 16 vCPUs (AMD EPYC, Intel Xeon)."]}